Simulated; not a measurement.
{"material": "amorphous Al₅₁Si₄₄La₅ oxynitride with 15% N", "family": "silicate, aluminate and oxynitride glasses", "design": {"Al": 51, "Mg": 0, "Sr": 0, "La": 5, "Y": 0, "Sc": 0, "Ta": 0, "Ti": 0, "nitrogen": 15}, "nominal_atomic_percent": {"Al": 19.61, "Si": 16.92, "La": 1.92, "O": 52.31, "N": 9.23}, "method": "One small cell of this glass, which a learned potential quenched from the melt. r²SCAN in the DFT code relaxed the atoms without spin, in a cell whose volume the potential had set, and HSE06 was run on the result. A gap lies between a cell's highest filled and lowest empty levels at Γ, so tail and defect states count. The formation energy is from the elements' crystals and O₂ and N₂ molecules, with no correction. The quench is many orders of magnitude faster than any real melt's, and the glass has no hydrogen or pores, so a deposited film may be denser or lighter. This composition may crystallise, unmix or lose nitrogen when it is really melted.", "check_against_measurements": "None of these values has been checked against measurements.", "atoms_in_the_cell": {"Al": 16, "La": 1, "N": 7, "O": 43, "Si": 14}, "shows_crystalline_order": false, "formation_energy_ev_per_atom": -2.752, "r2scan_gap_ev": 3.212, "hse06_gap_ev": 4.169, "relaxation": {"converged": true, "steps": 6, "energy_change_ev": -0.09, "largest_force_left_ev_per_angstrom": 0.02}, "structure_from_the_learned_potential": {"cubic_cell_side_angstrom": 10.038, "positions_angstrom": {"Al": [[3.462, 2.289, 9.95], [8.192, 9.956, 1.874], [3.002, 4.243, 7.661], [7.99, 7.313, 2.657], [9.166, 2.329, 2.999], [0.013, 0.266, 7.165], [2.684, 9.754, 6.343], [9.848, 7.054, 7.689], [1.775, 2.421, 5.055], [5.419, 6.299, 7.723], [3.551, 4.518, 4.515], [7.999, 4.635, 1.253], [0.511, 7.31, 1.396], [7.831, 7.864, 5.957], [5.405, 9.096, 6.716], [2.795, 7.018, 6.5]], "La": [[0.088, 5.504, 4.416]], "N": [[7.858, 4.399, 5.109], [6.251, 2.031, 4.745], [6.721, 2.084, 8.466], [4.262, 3.373, 8.637], [9.516, 1.306, 8.674], [1.752, 1.385, 0.009], [9.687, 3.701, 0.436]], "O": [[1.589, 5.653, 0.872], [8.516, 1.291, 6.35], [7.711, 3.47, 2.729], [1.399, 8.538, 0.367], [7.139, 0.329, 0.555], [6.78, 6.285, 1.714], [1.123, 6.58, 6.675], [6.168, 7.422, 6.597], [6.357, 4.725, 7.539], [3.124, 3.433, 1.147], [2.149, 8.599, 5.106], [4.332, 0.361, 5.732], [9.223, 8.649, 7.008], [3.157, 6.327, 4.867], [6.904, 9.488, 5.558], [8.463, 6.243, 6.913], [4.663, 1.039, 0.007], [8.39, 0.833, 3.68], [1.384, 0.997, 6.046], [4.869, 0.484, 3.02], [5.995, 9.622, 8.241], [8.417, 7.262, 4.398], [6.875, 8.841, 2.798], [3.388, 2.273, 4.262], [9.451, 1.339, 1.523], [1.544, 7.34, 2.915], [5.554, 6.575, 9.378], [1.531, 4.317, 8.575], [9.132, 8.44, 1.774], [4.235, 8.134, 3.51], [3.775, 5.811, 7.349], [5.019, 8.3, 1.146], [2.382, 4.709, 3.209], [9.212, 5.936, 2.102], [6.69, 4.176, 0.107], [0.391, 2.912, 4.059], [2.52, 3.854, 5.933], [9.904, 6.358, 9.33], [3.731, 8.433, 7.056], [4.126, 5.881, 1.529], [5.244, 4.376, 4.09], [1.569, 9.552, 7.954], [8.707, 3.672, 7.561]], "Si": [[5.929, 3.566, 8.841], [6.694, 3.656, 4.176], [2.753, 7.652, 3.924], [6.106, 0.683, 9.397], [1.641, 9.835, 9.56], [0.083, 2.027, 0.107], [5.38, 6.705, 0.905], [5.261, 9.003, 2.582], [7.826, 4.737, 6.709], [0.611, 4.916, 9.735], [7.494, 0.888, 5.07], [2.854, 4.89, 1.673], [4.695, 1.327, 4.414], [8.29, 2.123, 7.864]]}}, "structure_relaxed_by_dft": {"cubic_cell_side_angstrom": 10.038, "positions_angstrom": {"Al": [[3.46, 2.292, 9.958], [8.179, 9.931, 1.849], [3.011, 4.254, 7.657], [7.992, 7.31, 2.659], [9.171, 2.319, 2.983], [0.015, 0.278, 7.171], [2.687, 9.758, 6.328], [9.852, 7.056, 7.705], [1.781, 2.43, 5.025], [5.421, 6.307, 7.729], [3.557, 4.553, 4.502], [7.978, 4.628, 1.263], [0.531, 7.31, 1.402], [7.833, 7.859, 5.958], [5.407, 9.098, 6.706], [2.798, 7.032, 6.498]], "La": [[0.084, 5.508, 4.421]], "N": [[7.841, 4.399, 5.127], [6.246, 2.027, 4.744], [6.718, 2.084, 8.499], [4.25, 3.387, 8.653], [9.507, 1.299, 8.676], [1.742, 1.394, 0.001], [9.681, 3.696, 0.429]], "O": [[1.601, 5.654, 0.863], [8.517, 1.298, 6.354], [7.709, 3.463, 2.747], [1.39, 8.556, 0.359], [7.104, 0.302, 0.558], [6.791, 6.288, 1.708], [1.134, 6.592, 6.705], [6.167, 7.422, 6.586], [6.356, 4.731, 7.561], [3.13, 3.42, 1.168], [2.143, 8.598, 5.109], [4.331, 0.354, 5.721], [9.23, 8.648, 7.017], [3.155, 6.344, 4.862], [6.916, 9.487, 5.547], [8.483, 6.233, 6.9], [4.625, 0.998, 10.003], [8.406, 0.833, 3.695], [1.393, 1.012, 6.044], [4.88, 0.489, 2.998], [6.013, 9.6, 8.23], [8.434, 7.266, 4.399], [6.88, 8.829, 2.807], [3.386, 2.26, 4.238], [9.431, 1.327, 1.503], [1.562, 7.354, 2.908], [5.552, 6.599, 9.378], [1.532, 4.309, 8.569], [9.129, 8.418, 1.758], [4.246, 8.164, 3.539], [3.786, 5.816, 7.32], [5.016, 8.296, 1.157], [2.375, 4.714, 3.207], [9.213, 5.923, 2.148], [6.685, 4.163, 0.121], [0.381, 2.923, 4.051], [2.51, 3.874, 5.905], [9.894, 6.341, 9.336], [3.732, 8.444, 7.059], [4.145, 5.86, 1.533], [5.252, 4.388, 4.083], [1.583, 9.559, 7.96], [8.7, 3.667, 7.573]], "Si": [[5.917, 3.568, 8.854], [6.691, 3.653, 4.185], [2.762, 7.671, 3.926], [6.091, 0.663, 9.389], [1.642, 9.846, 9.56], [0.077, 2.027, 0.1], [5.383, 6.709, 0.904], [5.266, 9.006, 2.582], [7.818, 4.736, 6.733], [0.619, 4.906, 9.733], [7.497, 0.892, 5.073], [2.864, 4.879, 1.671], [4.689, 1.316, 4.4], [8.272, 2.118, 7.881]]}}, "run_times": ["a learned potential's quench at 7 K/ps in LAMMPS, 4 melts to a run, 4 runs (398 to 403 atoms): 4,702 to 5,490 s each on 4 vCPUs (AMD EPYC).", "a learned potential's quench of 6 small cells in LAMMPS (78 atoms): 332 s on 4 vCPUs (AMD EPYC).", "r²SCAN relaxation, 6 runs (78 to 83 atoms): 24 to 52 s each on 16 vCPUs (AMD EPYC).", "r²SCAN single point, 6 runs (78 to 83 atoms): 6 to 16 s each on 16 vCPUs (AMD EPYC, Intel Xeon).", "HSE06 single point, 6 runs (78 to 83 atoms): 12 to 20 s each on 16 vCPUs (AMD EPYC)."]}